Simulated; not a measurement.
{"subject": "Diffusion of Si along the Σ11 (113)[1-10] symmetric tilt boundary of Al (fcc)", "series": ["Solutes and the host's own atoms diffusing along the Σ11 (113)[1-10] symmetric tilt boundary of Al (fcc), in which the moving element changes", "Diffusion of Si along grain boundaries of Al (fcc), in which the boundary changes", "Diffusion of Si along the Σ11 (113)[1-10] symmetric tilt boundary of metals, in which the host changes"], "method": "Plane-wave PAW r²SCAN, at a cutoff of 300 eV, with no spin–orbit coupling, zero-point energy, tunnelling or entropy. The periodic cell has 154 sites and one defect, 9.4 Å from its images. Its size is fixed, as are the atoms at its second boundary, 13.4 Å away. The perfect crystal's cell has 108 sites, and meshes that are about as dense. A learned potential proposed the defect's forms and the hops between them, some of several atoms at once, within about 4.5 Å of the boundary. An optimiser of ours then relaxed on r²SCAN's forces the forms that might be lowest, and the forms and saddles of the lowest routes, aiming at 0.03 eV/Å, on 4 k-points and with a Gaussian smearing of 0.25 eV. Those runs had no spin. Hops in which atoms pass from site to site in a ring round the cell were left out. Each relaxed hop was traced from end to end, in steps that move no atom by more than about 1 Å, so a short one may have no points but its ends and its top. No frequencies were calculated. Each energy is a single point on 24 k-points, with a search for lower electronic states, extrapolated from a smearing of 0.15 eV. There the program solves a few k-points and interpolates to the rest, and the search's trials take a coarser mesh. The other methods are such single points on r²SCAN's deciding structures, on 24 k-points, scaled to their own volume of Al: PBEsol (300 eV, lengths × 1.0048) and RPBE (300 eV, lengths × 1.0177). Lengths, charges and moments are r²SCAN's. A route is a chain of hops that carries Si on without end, at least partly along the named direction, and its migration barrier is its highest point over that defect's lowest form. A guest and its vacancy or extra atom travel together, within about half the cell's width, so routes on which they part are left out. Each activation energy counts from the lowest state in its own cell, so where the boundary binds the mover it can have a higher one than the crystal and still carry more. An activation energy adds the cost of forming that defect from the lowest state of Si in the same cell, with the host's atoms taken from or given to the perfect crystal.", "known_errors": "In random cases without a gap, a second search, twice as hard and on another potential, changed the easiest direction's value by 0.03 eV on average (2% of the mean value), and by over 0.1 eV in 4 of 32, and the other direction's by 0.02 eV on average (1% of the mean value), and by over 0.1 eV in 3 of 32. In tests, mostly of metals' grain boundaries, a new search in a cell of about twice the area changed the easiest direction's value by 0.15 eV on average (8% of the mean value), and by over 0.1 eV in 7 of 12, and the other direction's by 0.13 eV on average (6% of the mean value), and by over 0.1 eV in 3 of 11. One ordered boundary or interface at 0 K isn't a real one, which is more disordered and has many routes.", "lab_check": "This sort missed its lab check, of activation energies in metals. Differences between guests in one metal were off by 0.41 eV, or 148% of their measured size. Differences between metals' self-diffusion were off by 0.50 eV, or 54% of their measured size. Most guests' measurements are of the triple product, which includes segregation, and were compared with the route's top over the guest in the perfect crystal. The median of three of our higher-energy boundaries stood for a polycrystal. Each was taken in its easiest direction, though a real polycrystal needs the harder ones too.", "clean_boundary": {"method": "r²SCAN", "crystal": "fcc", "sigma": 11, "disorientation_deg": 50.48, "energy_J_m2": 0.238, "excess_volume_A": 0.19, "work_of_separation_J_m2": 1.95, "roomiest_hole_radius_A": 2.15, "roomiest_hole_radius_in_the_bulk_A": 2.0, "repeat_in_coincidence_cells": 1, "found_by": "A search of 2,033 trials on interatomic potentials, ranked by the learned PET-MAD, varied the grains' slide, the boundary's number of atoms and its repeat, at the crystal's composition. r²SCAN relaxed the lowest candidates, and this is the lowest of those that ended soundly, or the simplest that ties with it."}, "in_the_perfect_crystal": [{"defect": "Si on a site", "searched": {"PET-MAD": {"starts": 5, "forms": 1}, "r²SCAN": {"forms": 1}}, "forms": [{"form": "A", "Si": {"neighbours_A": {"Al": [2.8, 2.8, 2.81, 2.81, 2.81, 2.81, 2.81, 2.81, 2.81, 2.81, 2.81, 2.81]}, "next_atom_beyond_those_A": 3.98, "Voronoi_volume_A3": 15.7, "from_the_nearest_Al_site_A": 0.01}, "over_the_lowest_form_eV": {"r²SCAN": 0.0}}], "lowest_form_over_the_lowest_state_of_Si_here_eV": {"r²SCAN": 0.0, "PBEsol": 0.0, "RPBE": 0.0}}, {"defect": "Si in place of Al, with one Al vacancy", "searched": {"PET-MAD": {"starts": 20, "forms": 6, "paths": 12}, "r²SCAN": {"forms": 5, "paths": 2, "further_tops_looked_at": 1}}, "forms": [{"form": "A", "Si": {"neighbours_A": {"Al": [2.75, 2.75, 2.75, 2.76, 2.81, 2.82, 2.83, 2.83, 2.83, 2.83, 2.83]}, "next_atom_beyond_those_A": 3.94, "Voronoi_volume_A3": 16.6, "from_the_nearest_Al_site_A": 0.04}, "emptiest_Al_site_before_it_was_emptied": {"neighbours_A": {"Al": [2.82, 2.82, 2.82, 2.82, 2.82, 2.82, 2.82, 2.82, 2.82, 2.82, 2.82, 2.82]}, "next_atom_beyond_those_A": 3.99, "Voronoi_volume_A3": 15.9}, "nearest_atom_to_that_site_now_A": 2.75, "Si_to_that_A": 2.79, "over_the_lowest_form_eV": {"r²SCAN": 0.0}}, {"form": "B", "Si": {"neighbours_A": {"Al": [2.79, 2.8, 2.81, 2.81, 2.81, 2.81, 2.81, 2.81, 2.81, 2.82, 2.83, 2.83]}, "next_atom_beyond_those_A": 3.98, "Voronoi_volume_A3": 15.7, "from_the_nearest_Al_site_A": 0.01}, "emptiest_Al_site_before_it_was_emptied": {"neighbours_A": {"Al": [2.82, 2.82, 2.82, 2.82, 2.82, 2.82, 2.82, 2.82, 2.82, 2.82, 2.82, 2.82]}, "next_atom_beyond_those_A": 3.99, "Voronoi_volume_A3": 15.9}, "nearest_atom_to_that_site_now_A": 2.78, "Si_to_that_A": 4.9, "over_the_lowest_form_eV": {"r²SCAN": 0.08}}, {"form": "C", "Si": {"neighbours_A": {"Al": [2.8, 2.8, 2.8, 2.8, 2.8, 2.81, 2.81, 2.81, 2.81, 2.82, 2.82, 2.82]}, "next_atom_beyond_those_A": 3.97, "Voronoi_volume_A3": 15.7, "from_the_nearest_Al_site_A": 0.01}, "emptiest_Al_site_before_it_was_emptied": {"neighbours_A": {"Al": [2.82, 2.82, 2.82, 2.82, 2.82, 2.82, 2.82, 2.82, 2.82, 2.82, 2.82, 2.82]}, "next_atom_beyond_those_A": 3.99, "Voronoi_volume_A3": 15.9}, "nearest_atom_to_that_site_now_A": 2.78, "Si_to_that_A": 4.01, "over_the_lowest_form_eV": {"r²SCAN": 0.09}}], "lowest_form_over_the_lowest_state_of_Si_here_eV": {"r²SCAN": 0.66, "PBEsol": 0.71, "RPBE": 0.59}, "main_hops": [{"hop": 1, "between_forms": ["A", "A"], "atoms_that_move_A": [["Si", 2.75]], "Si_at_the_top": {"neighbours_A": {"Al": [2.52, 2.52, 2.53, 2.53, 3.04, 3.05, 3.06, 3.07]}, "next_atom_beyond_those_A": 3.71, "Voronoi_volume_A3": 19.4}, "top_over_its_two_ends_eV": {"r²SCAN": [0.63, 0.63]}, "top_over_the_lowest_form_eV": {"r²SCAN": 0.63}}, {"hop": 2, "between_forms": ["A", "A"], "atoms_that_move_A": [["Al", 2.69]], "Al_at_the_top": {"neighbours_A": {"Si": [2.52], "Al": [2.58, 2.59, 2.63, 3.01, 3.02, 3.12, 3.12]}, "next_atom_beyond_those_A": 3.61, "Voronoi_volume_A3": 19.9}, "top_over_its_two_ends_eV": {"r²SCAN": [0.69, 0.69]}, "top_over_the_lowest_form_eV": {"r²SCAN": 0.69}}], "lowest_route_in_any_direction": {"hops_in_a_repeat": 4, "repeat_A": 2.83, "highest_hop": 2, "migration_barrier_eV": {"r²SCAN": 0.69, "PBEsol": 0.57, "RPBE": 0.52}}}, {"defect": "Si as an interstitial, or on a site beside an interstitial Al atom", "not_calculated": "The learned potential put this defect's forms, and any routes that it found, over 1 eV above another's."}], "at_the_boundary": [{"defect": "Si on a site", "searched": {"PET-MAD": {"starts": 20, "forms": 4}, "r²SCAN": {"forms": 4}}, "forms": [{"form": "A", "Si": {"height_A": 1.39, "neighbours_A": {"Al": [2.62, 2.75, 2.76, 2.76, 2.76, 2.76, 2.78, 2.79, 2.87, 2.93, 2.94]}, "next_atom_beyond_those_A": 3.9, "Voronoi_volume_A3": 16.0, "from_the_nearest_Al_site_A": 0.05}, "over_the_lowest_form_eV": {"r²SCAN": 0.0}}], "lowest_form_over_the_lowest_state_of_Si_here_eV": {"r²SCAN": 0.0, "PBEsol": 0.0, "RPBE": 0.0}}, {"defect": "Si in place of Al, with one Al vacancy", "searched": {"PET-MAD": {"starts": 103, "forms": 78, "paths": 220}, "r²SCAN": {"forms": 16, "paths": 9, "further_tops_looked_at": 8}}, "forms": [{"form": "A", "Si": {"height_A": 1.4, "neighbours_A": {"Al": [2.61, 2.69, 2.71, 2.74, 2.75, 2.76, 2.76, 2.88, 2.93, 2.93]}, "next_atom_beyond_those_A": 3.85, "Voronoi_volume_A3": 17.2, "from_the_nearest_Al_site_A": 0.07}, "emptiest_Al_site_before_it_was_emptied": {"height_A": 1.34, "neighbours_A": {"Al": [2.67, 2.79, 2.8, 2.8, 2.8, 2.8, 2.82, 2.82, 2.87, 2.9, 2.9]}, "next_atom_beyond_those_A": 3.89, "Voronoi_volume_A3": 16.5}, "nearest_atom_to_that_site_now_A": 2.51, "Si_to_that_A": 2.84, "over_the_lowest_form_eV": {"r²SCAN": 0.0}}, {"form": "B", "Si": {"height_A": 1.44, "neighbours_A": {"Al": [2.63, 2.69, 2.69, 2.69, 2.72, 2.74, 2.8, 2.9, 2.97, 2.98]}, "next_atom_beyond_those_A": 3.83, "Voronoi_volume_A3": 16.9, "from_the_nearest_Al_site_A": 0.11}, "emptiest_Al_site_before_it_was_emptied": {"height_A": 3.72, "neighbours_A": {"Al": [2.8, 2.8, 2.81, 2.82, 2.82, 2.82, 2.82, 2.82, 2.82, 2.84, 2.84, 2.85]}, "next_atom_beyond_those_A": 3.98, "Voronoi_volume_A3": 15.9}, "nearest_atom_to_that_site_now_A": 2.68, "Si_to_that_A": 2.71, "over_the_lowest_form_eV": {"r²SCAN": 0.03}}, {"form": "C", "Si": {"height_A": 1.35, "neighbours_A": {"Al": [2.6, 2.73, 2.75, 2.76, 2.78, 2.79, 2.79, 2.81, 2.89, 2.91, 2.91]}, "next_atom_beyond_those_A": 3.89, "Voronoi_volume_A3": 15.9, "from_the_nearest_Al_site_A": 0.03, "Bader_charge_e": -1.79}, "emptiest_Al_site_before_it_was_emptied": {"height_A": 1.34, "neighbours_A": {"Al": [2.67, 2.79, 2.8, 2.8, 2.8, 2.8, 2.82, 2.82, 2.87, 2.9, 2.9]}, "next_atom_beyond_those_A": 3.89, "Voronoi_volume_A3": 16.5}, "nearest_atom_to_that_site_now_A": 2.49, "Si_to_that_A": 3.87, "over_the_lowest_form_eV": {"r²SCAN": 0.07}}, {"form": "D", "Si": {"height_A": 1.33, "neighbours_A": {"Al": [2.76, 2.77, 2.78, 2.78, 2.79, 2.79, 2.8, 2.8, 2.84, 2.85]}, "next_atom_beyond_those_A": 3.86, "Voronoi_volume_A3": 18.1, "from_the_nearest_Al_site_A": 0.02}, "emptiest_Al_site_before_it_was_emptied": {"height_A": 1.34, "neighbours_A": {"Al": [2.67, 2.79, 2.8, 2.8, 2.8, 2.8, 2.82, 2.82, 2.87, 2.9, 2.9]}, "next_atom_beyond_those_A": 3.89, "Voronoi_volume_A3": 16.5}, "nearest_atom_to_that_site_now_A": 2.66, "Si_to_that_A": 2.66, "over_the_lowest_form_eV": {"r²SCAN": 0.08}}, {"form": "E", "Si": {"height_A": 1.38, "neighbours_A": {"Al": [2.6, 2.72, 2.75, 2.75, 2.75, 2.76, 2.78, 2.79, 2.86, 2.91]}, "next_atom_beyond_those_A": 3.91, "Voronoi_volume_A3": 16.7, "from_the_nearest_Al_site_A": 0.05, "Bader_charge_e": -1.83}, "emptiest_Al_site_before_it_was_emptied": {"height_A": 0.0, "neighbours_A": {"Al": [2.82, 2.82, 2.87, 2.87, 2.87, 2.87, 2.87, 2.87, 2.9, 2.9, 2.9, 2.9]}, "next_atom_beyond_those_A": 4.03, "Voronoi_volume_A3": 17.0}, "nearest_atom_to_that_site_now_A": 2.76, "Si_to_that_A": 2.92, "over_the_lowest_form_eV": {"r²SCAN": 0.13}}, {"form": "F", "Si": {"height_A": 0.86, "neighbours_A": {"Al": [2.53, 2.57, 2.57, 2.69, 2.72, 2.72, 2.76]}, "next_atom_beyond_those_A": 3.53, "Voronoi_volume_A3": 18.8, "from_the_nearest_Al_site_A": 1.52}, "emptiest_Al_site_before_it_was_emptied": {"height_A": 1.34, "neighbours_A": {"Al": [2.67, 2.79, 2.8, 2.8, 2.8, 2.8, 2.82, 2.82, 2.87, 2.9, 2.9]}, "next_atom_beyond_those_A": 3.89, "Voronoi_volume_A3": 16.5}, "nearest_atom_to_that_site_now_A": 1.53, "Si_to_that_A": 1.53, "over_the_lowest_form_eV": {"r²SCAN": 0.13}}, {"form": "G", "Si": {"height_A": 0.03, "neighbours_A": {"Al": [2.75, 2.79, 2.79, 2.8, 2.8, 2.83, 2.85, 2.86, 2.86, 2.87, 2.87]}, "next_atom_beyond_those_A": 4.01, "Voronoi_volume_A3": 17.1, "from_the_nearest_Al_site_A": 0.05}, "emptiest_Al_site_before_it_was_emptied": {"height_A": 1.34, "neighbours_A": {"Al": [2.67, 2.79, 2.8, 2.8, 2.8, 2.8, 2.82, 2.82, 2.87, 2.9, 2.9]}, "next_atom_beyond_those_A": 3.89, "Voronoi_volume_A3": 16.5}, "nearest_atom_to_that_site_now_A": 2.41, "Si_to_that_A": 2.9, "over_the_lowest_form_eV": {"r²SCAN": 0.15}}, {"form": "H", "Si": {"height_A": 0.02, "neighbours_A": {"Al": [2.77, 2.77, 2.8, 2.81, 2.81, 2.81, 2.85, 2.86, 2.86, 2.87, 2.92]}, "next_atom_beyond_those_A": 3.98, "Voronoi_volume_A3": 17.1, "from_the_nearest_Al_site_A": 0.06}, "emptiest_Al_site_before_it_was_emptied": {"height_A": 1.34, "neighbours_A": {"Al": [2.67, 2.79, 2.8, 2.8, 2.8, 2.8, 2.82, 2.82, 2.87, 2.9, 2.9]}, "next_atom_beyond_those_A": 3.89, "Voronoi_volume_A3": 16.5}, "nearest_atom_to_that_site_now_A": 2.47, "Si_to_that_A": 2.9, "over_the_lowest_form_eV": {"r²SCAN": 0.16}}, {"form": "I", "Si": {"height_A": 0.03, "neighbours_A": {"Al": [2.75, 2.77, 2.8, 2.8, 2.84, 2.85, 2.87, 2.87, 2.88, 2.9, 2.92]}, "next_atom_beyond_those_A": 3.98, "Voronoi_volume_A3": 17.4, "from_the_nearest_Al_site_A": 0.04, "Bader_charge_e": -1.35}, "emptiest_Al_site_before_it_was_emptied": {"height_A": 2.47, "neighbours_A": {"Al": [2.79, 2.8, 2.8, 2.82, 2.82, 2.84, 2.84, 2.84, 2.84, 2.85, 2.87, 2.87]}, "next_atom_beyond_those_A": 3.97, "Voronoi_volume_A3": 16.1}, "nearest_atom_to_that_site_now_A": 2.69, "Si_to_that_A": 2.84, "over_the_lowest_form_eV": {"r²SCAN": 0.29}}], "lowest_form_over_the_lowest_state_of_Si_here_eV": {"r²SCAN": 0.61, "PBEsol": 0.66, "RPBE": 0.53}, "main_hops": [{"hop": 1, "between_forms": ["A", "F"], "atoms_that_move_A": [["Si", 1.56]], "Si_at_the_top": {"height_A": 1.09, "neighbours_A": {"Al": [2.53, 2.57, 2.65, 2.67, 2.76, 2.91, 2.98]}, "next_atom_beyond_those_A": 3.28, "Voronoi_volume_A3": 18.7}, "top_over_its_two_ends_eV": {"r²SCAN": [0.24, 0.11]}, "top_over_the_lowest_form_eV": {"r²SCAN": 0.24}}, {"hop": 2, "between_forms": ["C", "A"], "atoms_that_move_A": [["Al", 2.33]], "Al_at_the_top": {"height_A": 0.04, "neighbours_A": {"Al": [2.64, 2.72, 2.74, 2.98, 3.01, 3.04, 3.34], "Si": [3.17]}, "next_atom_beyond_those_A": 3.41, "Voronoi_volume_A3": 21.1}, "top_over_its_two_ends_eV": {"r²SCAN": [0.32, 0.38]}, "top_over_the_lowest_form_eV": {"r²SCAN": 0.38}}, {"hop": 3, "between_forms": ["C", "D"], "atoms_that_move_A": [["Al", 2.73]], "Al_at_the_top": {"height_A": 1.09, "neighbours_A": {"Al": [2.63, 2.64, 2.68, 2.69, 2.86, 2.98, 3.12], "Si": [2.87]}, "next_atom_beyond_those_A": 3.35, "Voronoi_volume_A3": 19.3, "Bader_charge_e": -0.08}, "top_over_its_two_ends_eV": {"r²SCAN": [0.32, 0.3]}, "top_over_the_lowest_form_eV": {"r²SCAN": 0.39}}, {"hop": 4, "between_forms": ["H", "I"], "atoms_that_move_A": [["Al", 2.6]], "Al_at_the_top": {"height_A": 1.74, "neighbours_A": {"Si": [2.56], "Al": [2.63, 2.64, 2.68, 3.01, 3.01, 3.05, 3.09, 3.12]}, "next_atom_beyond_those_A": 3.51, "Voronoi_volume_A3": 19.6}, "top_over_its_two_ends_eV": {"r²SCAN": [0.5, 0.37]}, "top_over_the_lowest_form_eV": {"r²SCAN": 0.67}}, {"hop": 5, "between_forms": ["E", "H"], "atoms_that_move_A": [["Si", 2.92]], "Si_at_the_top": {"height_A": 0.74, "neighbours_A": {"Al": [2.5, 2.5, 2.52, 2.67, 2.85, 2.97, 3.0]}, "next_atom_beyond_those_A": 3.58, "Voronoi_volume_A3": 19.9, "Bader_charge_e": -1.73}, "top_over_its_two_ends_eV": {"r²SCAN": [0.57, 0.54]}, "top_over_the_lowest_form_eV": {"r²SCAN": 0.71}}, {"hop": 6, "between_forms": ["D", "E"], "atoms_that_move_A": [["Al", 2.79]], "Al_at_the_top": {"height_A": 0.6, "neighbours_A": {"Si": [2.51], "Al": [2.58, 2.64, 2.68, 2.86, 3.1, 3.11]}, "next_atom_beyond_those_A": 3.46, "Voronoi_volume_A3": 20.6}, "top_over_its_two_ends_eV": {"r²SCAN": [0.64, 0.59]}, "top_over_the_lowest_form_eV": {"r²SCAN": 0.72}}, {"hop": 7, "between_forms": ["G", "I"], "atoms_that_move_A": [["Al", 2.64]], "Al_at_the_top": {"height_A": 1.68, "neighbours_A": {"Si": [2.54], "Al": [2.6, 2.6, 2.7, 2.91, 3.06]}, "next_atom_beyond_those_A": 3.23, "Voronoi_volume_A3": 20.2, "Bader_charge_e": 0.2}, "top_over_its_two_ends_eV": {"r²SCAN": [0.62, 0.47]}, "top_over_the_lowest_form_eV": {"r²SCAN": 0.76}}], "lowest_route_along_[1-10]": {"hops_in_a_repeat": 6, "repeat_A": {"[1-10]": 2.82, "[33-2]": 0.0}, "highest_hop": 3, "migration_barrier_eV": {"r²SCAN": 0.39, "PBEsol": 0.29, "RPBE": 0.31}}, "lowest_route_along_[33-2]": {"hops_in_a_repeat": 6, "repeat_A": {"[1-10]": 1.41, "[33-2]": 4.68}, "highest_hop": 7, "migration_barrier_eV": {"r²SCAN": 0.76, "PBEsol": 0.62, "RPBE": 0.59}}}, {"defect": "Si as an interstitial, or on a site beside an interstitial Al atom", "searched": {"PET-MAD": {"starts": 117, "forms": 25, "paths": 344}, "r²SCAN": {"forms": 5, "paths": 9, "further_tops_looked_at": 25}}, "forms": [{"form": "A", "Si": {"height_A": 0.01, "neighbours_A": {"Al": [2.43, 2.43, 2.43, 2.44, 2.45, 2.46, 2.72, 2.73, 3.13]}, "next_atom_beyond_those_A": 3.93, "Voronoi_volume_A3": 12.9, "from_the_nearest_Al_site_A": 2.11}, "over_the_lowest_form_eV": {"r²SCAN": 0.0}}, {"form": "B", "Si": {"height_A": 0.02, "neighbours_A": {"Al": [2.37, 2.43, 2.43, 2.55, 2.74, 2.76, 2.79, 2.81]}, "next_atom_beyond_those_A": 3.39, "Voronoi_volume_A3": 15.0, "from_the_nearest_Al_site_A": 0.83}, "Al_atom_farthest_off_a_site": {"height_A": 0.01, "neighbours_A": {"Si": [2.37], "Al": [2.47, 2.51, 2.51, 2.68, 2.69, 2.69, 2.7]}, "next_atom_beyond_those_A": 3.47, "Voronoi_volume_A3": 14.3, "from_the_nearest_Al_site_A": 1.55}, "Si_to_that_A": 2.37, "host_atoms_well_off_their_sites": 1, "over_the_lowest_form_eV": {"r²SCAN": 0.47}}, {"form": "C", "Si": {"height_A": 1.5, "neighbours_A": {"Al": [2.36, 2.46, 2.48, 2.51, 2.53, 2.86, 2.93, 2.95, 3.03, 3.07]}, "next_atom_beyond_those_A": 3.72, "Voronoi_volume_A3": 14.8, "from_the_nearest_Al_site_A": 0.84}, "Al_atom_farthest_off_a_site": {"height_A": 0.54, "neighbours_A": {"Si": [2.36], "Al": [2.48, 2.52, 2.55, 2.59, 2.65, 2.66, 2.95]}, "next_atom_beyond_those_A": 3.28, "Voronoi_volume_A3": 14.3, "from_the_nearest_Al_site_A": 1.56}, "Si_to_that_A": 2.36, "host_atoms_well_off_their_sites": 1, "over_the_lowest_form_eV": {"r²SCAN": 0.49}}], "lowest_form_over_the_lowest_state_of_Si_here_eV": {"r²SCAN": 1.15, "PBEsol": 1.0, "RPBE": 0.9}, "main_hops": [{"hop": 1, "between_forms": ["A", "C"], "atoms_that_move_A": [["Si", 2.28], ["Al", 1.61]], "Si_at_the_top": {"height_A": 1.32, "neighbours_A": {"Al": [2.39, 2.41, 2.53, 2.56, 2.58, 2.76, 2.81, 2.94]}, "next_atom_beyond_those_A": 3.26, "Voronoi_volume_A3": 14.9}, "top_over_its_two_ends_eV": {"r²SCAN": [0.59, 0.1]}, "top_over_the_lowest_form_eV": {"r²SCAN": 0.59}}, {"hop": 2, "between_forms": ["B", "B"], "atoms_that_move_A": [["Si", 1.82], ["Al", 1.44], ["Al", 1.44]], "Si_at_the_top": {"height_A": 0.01, "neighbours_A": {"Al": [2.38, 2.39, 2.41, 2.41, 2.62, 2.63]}, "next_atom_beyond_those_A": 3.53, "Voronoi_volume_A3": 15.5}, "top_over_its_two_ends_eV": {"r²SCAN": [0.14, 0.14]}, "top_over_the_lowest_form_eV": {"r²SCAN": 0.61}}, {"hop": 3, "between_forms": ["C", "B"], "atoms_that_move_A": [["Si", 1.77], ["Al", 1.44], ["Al", 1.38]], "Si_at_the_top": {"height_A": 0.84, "neighbours_A": {"Al": [2.37, 2.39, 2.49, 2.51, 2.63, 2.66, 2.78, 2.95]}, "next_atom_beyond_those_A": 3.14, "Voronoi_volume_A3": 14.5}, "top_over_its_two_ends_eV": {"r²SCAN": [0.24, 0.26]}, "top_over_the_lowest_form_eV": {"r²SCAN": 0.73}}, {"hop": 4, "between_forms": ["A", "B"], "atoms_that_move_A": [["Si", 2.41], ["Al", 1.71]], "Si_at_the_top": {"height_A": 0.03, "neighbours_A": {"Al": [2.34, 2.35, 2.6, 2.64, 2.75, 2.8, 2.82, 2.83, 2.91, 2.94]}, "next_atom_beyond_those_A": 3.79, "Voronoi_volume_A3": 14.5}, "top_over_its_two_ends_eV": {"r²SCAN": [0.94, 0.48]}, "top_over_the_lowest_form_eV": {"r²SCAN": 0.94}}], "lowest_route_along_[1-10]": {"hops_in_a_repeat": 5, "repeat_A": {"[1-10]": 2.82, "[33-2]": 0.0}, "highest_hop": 3, "migration_barrier_eV": {"r²SCAN": 0.73, "PBEsol": 0.61, "RPBE": 0.56}}, "lowest_route_along_[33-2]": {"hops_in_a_repeat": 3, "repeat_A": {"[1-10]": 1.41, "[33-2]": 4.68}, "highest_hop": 4, "migration_barrier_eV": {"r²SCAN": 0.94, "PBEsol": 0.78, "RPBE": 0.75}}}], "result": {"in the perfect crystal": {"carried_in_r²SCAN_by": "Si in place of Al, with one Al vacancy", "activation_energy_eV": {"r²SCAN": 1.35, "PBEsol": 1.28, "RPBE": 1.11}}, "along [1-10]": {"carried_in_r²SCAN_by": "Si in place of Al, with one Al vacancy", "activation_energy_eV": {"r²SCAN": 1.0, "PBEsol": 0.96, "RPBE": 0.84}}, "along [33-2]": {"carried_in_r²SCAN_by": "Si in place of Al, with one Al vacancy", "activation_energy_eV": {"r²SCAN": 1.37, "PBEsol": 1.29, "RPBE": 1.12}}, "segregation_energy_eV_negative_if_bound": {"r²SCAN": -0.16, "PBEsol": -0.11, "RPBE": -0.11}, "easiest_top_over_the_lowest_state_in_the_perfect_crystal_eV": {"r²SCAN": 0.84, "PBEsol": 0.85, "RPBE": 0.73}, "easiest_direction_less_the_perfect_crystal_eV": {"r²SCAN": -0.35, "PBEsol": -0.32, "RPBE": -0.27}, "agreement": "The methods agree on the sign. In r²SCAN, PBEsol and RPBE the activation energy is lower along the boundary. They span 0.08 eV, or 23% of the largest.", "with_the_segregation_energy_counted": {"about": "That difference plus the segregation energy is the change in the activation energy of the flux of Si, while it's dilute and in equilibrium with the perfect crystal. A strongly bound one soon fills its sites, and then gains less.", "easiest_direction_less_the_perfect_crystal_eV": {"r²SCAN": -0.51, "PBEsol": -0.43, "RPBE": -0.38}, "agreement": "The methods agree on the sign. In r²SCAN, PBEsol and RPBE that flux has a lower activation energy along the boundary. They span 0.13 eV, or 25% of the largest."}, "log10_rates": {"about": "The common logarithm of (kT/h) exp(−E/kT), per second, with that activation energy as E. The prefactor is assumed, and entropies and correlation are left out, so it may be off by a few powers of ten.", "at_100_C": {"easiest direction": {"r²SCAN": -0.6, "PBEsol": -0.1, "RPBE": 1.5, "spread": 2.1}, "perfect crystal": {"r²SCAN": -5.3, "PBEsol": -4.4, "RPBE": -2.1, "spread": 3.2}}, "at_400_C": {"easiest direction": {"r²SCAN": 5.7, "PBEsol": 6.0, "RPBE": 6.9, "spread": 1.2}, "perfect crystal": {"r²SCAN": 3.0, "PBEsol": 3.6, "RPBE": 4.8, "spread": 1.8}}}}, "structures": {"of": "Si in place of Al, with one Al vacancy, at the boundary, relaxed in r²SCAN", "cell_A": [[9.8863, 4.6841, 0.0], [0.0, 9.3683, 0.0], [0.0, 0.0, 26.8784]], "boundary_at_z_A": 13.44, "symbols": "Al Al Al Al Al Al Al Al Al Al Al Al Al Al Al Al Al Al Al Al Al Al Al Al Al Al Al Al Al Al Al Al Al Al Al Al Al Al Al Al Al Al Al Al Al Al Al Al Al Al Al Al Al Al Al Al Al Al Al Al Al Al Al Al Al Al Al Al Al Al Al Al Al Al Al Al Al Al Al Al Al Al Al Al Al Al Al Al Al Al Al Al Al Al Al Al Al Al Al Al Al Al Al Al Al Al Al Al Al Al Al Al Al Al Al Al Al Al Al Al Al Al Al Al Al Al Al Al Al Al Al Al Al Al Al Al Al Al Al Al Al Al Al Al Al Al Al Al Al Al Al Al Si", "lowest_form_A": [[2.12, 2.37, 0.0], [0.71, 0.22, 1.34], [0.71, 0.22, 25.54], [3.53, 7.05, 0.0], [2.12, 4.9, 1.34], [2.12, 4.9, 25.54], [4.94, 11.73, 0.0], [3.53, 9.59, 1.34], [3.53, 9.59, 25.54], [6.36, 7.05, 0.0], [4.94, 4.9, 1.34], [4.94, 4.9, 25.54], [7.77, 11.73, 0.0], [6.36, 9.59, 1.34], [6.36, 9.59, 25.54], [9.18, 7.05, 0.0], [7.77, 4.9, 1.34], [7.77, 4.9, 25.54], [10.59, 11.73, 0.0], [9.18, 9.59, 1.34], [9.18, 9.59, 25.54], [3.53, 2.77, 2.47], [2.12, 0.64, 3.72], [2.12, 3.19, 4.91], [0.7, 1.06, 6.14], [3.54, 3.62, 7.34], [2.12, 1.48, 8.55], [2.12, 4.04, 9.72], [0.7, 1.91, 10.98], [2.12, 2.31, 13.43], [3.57, 4.46, 14.65], [0.71, 1.91, 15.89], [2.15, 4.04, 17.12], [2.13, 1.49, 18.32], [3.54, 3.62, 19.54], [0.71, 1.06, 20.74], [2.12, 3.19, 21.97], [2.12, 0.64, 23.15], [3.53, 2.77, 24.4], [4.94, 7.45, 2.48], [3.53, 5.33, 3.73], [3.53, 7.88, 4.91], [2.12, 5.75, 6.14], [4.94, 8.3, 7.33], [3.53, 6.17, 8.55], [3.54, 8.71, 9.74], [2.13, 6.6, 10.97], [4.94, 9.16, 12.1], [3.54, 7.02, 13.42], [4.96, 9.16, 14.75], [2.14, 6.58, 15.87], [3.54, 8.72, 17.13], [3.54, 6.17, 18.31], [4.95, 8.3, 19.55], [2.12, 5.75, 20.74], [3.53, 7.87, 21.97], [3.53, 5.33, 23.15], [4.94, 7.45, 24.41], [6.35, 12.14, 2.47], [4.94, 10.01, 3.72], [4.94, 12.56, 4.91], [3.53, 10.43, 6.14], [6.35, 12.98, 7.34], [4.94, 10.86, 8.57], [4.96, 13.42, 9.81], [3.53, 11.31, 10.99], [4.96, 11.7, 13.41], [6.38, 13.82, 14.62], [3.54, 11.3, 15.87], [4.96, 13.42, 17.09], [4.95, 10.86, 18.31], [6.36, 12.99, 19.53], [3.54, 10.43, 20.74], [4.95, 12.56, 21.96], [4.94, 10.01, 23.15], [6.36, 12.14, 24.41], [7.77, 7.46, 2.47], [6.35, 5.33, 3.72], [6.35, 7.88, 4.91], [4.94, 5.75, 6.14], [7.76, 8.3, 7.33], [6.35, 6.16, 8.58], [6.35, 8.72, 9.75], [4.95, 6.54, 11.03], [7.78, 9.15, 12.1], [6.36, 7.04, 13.42], [7.79, 9.15, 14.76], [4.96, 6.59, 15.86], [6.37, 8.72, 17.13], [6.36, 6.17, 18.32], [7.78, 8.3, 19.55], [4.95, 5.75, 20.74], [6.36, 7.88, 21.97], [6.36, 5.33, 23.15], [7.77, 7.45, 24.4], [9.18, 12.14, 2.47], [7.76, 10.01, 3.72], [7.76, 12.56, 4.91], [6.35, 10.43, 6.14], [9.17, 12.98, 7.34], [7.77, 10.86, 8.57], [7.74, 13.42, 9.78], [6.36, 11.34, 11.0], [9.13, 13.82, 12.1], [7.77, 11.67, 13.42], [9.18, 13.82, 14.75], [6.37, 11.28, 15.88], [7.77, 13.41, 17.11], [7.78, 10.86, 18.32], [9.19, 12.98, 19.55], [6.36, 10.44, 20.74], [7.77, 12.56, 21.97], [7.77, 10.01, 23.15], [9.18, 12.14, 24.4], [10.59, 7.45, 2.47], [9.18, 5.33, 3.73], [9.18, 7.88, 4.91], [7.76, 5.75, 6.14], [10.59, 8.3, 7.32], [9.17, 6.17, 8.56], [9.18, 8.71, 9.75], [7.73, 6.56, 11.01], [10.64, 9.14, 12.11], [9.19, 6.99, 13.43], [10.62, 9.14, 14.77], [7.78, 6.59, 15.88], [9.19, 8.72, 17.14], [9.19, 6.17, 18.32], [10.61, 8.3, 19.55], [7.77, 5.75, 20.74], [9.18, 7.88, 21.97], [9.18, 5.33, 23.15], [10.59, 7.45, 24.4], [12.0, 12.14, 2.48], [10.59, 10.01, 3.72], [10.59, 12.56, 4.91], [9.18, 10.43, 6.14], [12.0, 12.98, 7.33], [10.59, 10.85, 8.55], [10.59, 13.4, 9.73], [9.19, 11.28, 10.98], [11.98, 13.84, 12.1], [10.6, 11.68, 13.43], [12.01, 13.83, 14.76], [9.2, 11.28, 15.89], [10.61, 13.4, 17.14], [10.61, 10.86, 18.32], [12.01, 12.98, 19.55], [9.19, 10.43, 20.74], [10.6, 12.56, 21.97], [10.59, 10.01, 23.15], [12.01, 12.13, 24.41], [3.52, 4.49, 12.04]], "top_of_the_easiest_route_A": [[2.12, 2.37, 0.0], [0.71, 0.22, 1.34], [0.71, 0.22, 25.54], [3.53, 7.05, 0.0], [2.12, 4.9, 1.34], [2.12, 4.9, 25.54], [4.94, 11.73, 0.0], [3.53, 9.59, 1.34], [3.53, 9.59, 25.54], [6.36, 7.05, 0.0], [4.94, 4.9, 1.34], [4.94, 4.9, 25.54], [7.77, 11.73, 0.0], [6.36, 9.59, 1.34], [6.36, 9.59, 25.54], [9.18, 7.05, 0.0], [7.77, 4.9, 1.34], [7.77, 4.9, 25.54], [10.59, 11.73, 0.0], [9.18, 9.59, 1.34], [9.18, 9.59, 25.54], [3.54, 2.76, 2.47], [2.13, 0.64, 3.72], [2.14, 3.18, 4.91], [0.73, 1.04, 6.14], [3.56, 3.59, 7.34], [2.15, 1.46, 8.55], [2.17, 4.01, 9.75], [0.74, 1.88, 10.99], [2.14, 2.32, 13.42], [5.36, 4.52, 14.53], [0.7, 1.93, 15.88], [2.11, 4.07, 17.11], [2.1, 1.53, 18.31], [3.51, 3.64, 19.56], [0.69, 1.08, 20.74], [2.1, 3.21, 21.97], [2.11, 0.65, 23.15], [3.53, 2.77, 24.41], [4.95, 7.45, 2.47], [3.54, 5.32, 3.72], [3.55, 7.86, 4.91], [2.14, 5.73, 6.14], [4.97, 8.28, 7.32], [3.56, 6.13, 8.56], [3.57, 8.68, 9.73], [2.18, 6.54, 10.99], [4.98, 9.04, 12.11], [3.57, 6.85, 13.48], [4.92, 9.14, 14.78], [2.11, 6.59, 15.89], [3.5, 8.79, 17.14], [3.5, 6.21, 18.34], [4.92, 8.33, 19.55], [2.1, 5.77, 20.75], [3.52, 7.89, 21.97], [3.52, 5.34, 23.16], [4.94, 7.46, 24.41], [6.36, 12.13, 2.47], [4.95, 10.0, 3.72], [4.96, 12.55, 4.91], [3.55, 10.41, 6.13], [6.38, 12.96, 7.34], [4.97, 10.82, 8.55], [4.97, 13.37, 9.78], [3.56, 11.25, 10.97], [6.44, 13.77, 12.13], [4.94, 11.51, 13.36], [3.53, 11.4, 15.83], [4.9, 13.46, 17.14], [4.93, 10.89, 18.3], [6.33, 13.01, 19.54], [3.52, 10.45, 20.74], [4.93, 12.58, 21.97], [4.93, 10.02, 23.15], [6.35, 12.14, 24.41], [7.78, 7.45, 2.47], [6.36, 5.32, 3.72], [6.38, 7.86, 4.91], [4.97, 5.73, 6.14], [7.8, 8.27, 7.33], [6.39, 6.13, 8.55], [6.39, 8.67, 9.73], [4.97, 6.52, 10.99], [7.83, 9.11, 12.11], [6.38, 6.96, 13.45], [7.75, 9.16, 14.77], [4.9, 6.67, 15.97], [6.34, 8.77, 17.14], [6.34, 6.21, 18.33], [7.76, 8.33, 19.55], [4.93, 5.77, 20.75], [6.34, 7.89, 21.97], [6.34, 5.34, 23.15], [7.76, 7.46, 24.41], [9.19, 12.13, 2.47], [7.78, 10.0, 3.72], [7.78, 12.55, 4.91], [6.38, 10.41, 6.14], [9.21, 12.96, 7.32], [7.8, 10.82, 8.55], [7.82, 13.37, 9.73], [6.4, 11.23, 10.96], [9.23, 13.79, 12.12], [7.79, 11.67, 13.42], [9.1, 13.84, 14.76], [6.32, 11.38, 15.83], [7.71, 13.44, 17.09], [7.74, 10.89, 18.31], [9.15, 13.01, 19.54], [6.34, 10.46, 20.74], [7.76, 12.58, 21.97], [7.76, 10.02, 23.15], [9.18, 12.14, 24.41], [10.6, 7.45, 2.47], [9.19, 5.32, 3.72], [9.2, 7.86, 4.91], [7.79, 5.72, 6.14], [10.63, 8.28, 7.33], [9.22, 6.14, 8.55], [9.23, 8.69, 9.74], [7.8, 6.56, 10.99], [10.7, 9.12, 12.13], [9.2, 6.99, 13.44], [10.6, 9.16, 14.78], [7.72, 6.58, 15.88], [9.15, 8.73, 17.14], [9.17, 6.19, 18.32], [10.58, 8.32, 19.54], [7.76, 5.77, 20.74], [9.17, 7.89, 21.97], [9.17, 5.34, 23.15], [10.58, 7.46, 24.41], [12.01, 12.13, 2.47], [10.6, 10.0, 3.72], [10.61, 12.55, 4.91], [9.2, 10.41, 6.14], [12.03, 12.96, 7.32], [10.63, 10.83, 8.55], [10.64, 13.37, 9.74], [9.24, 11.24, 10.98], [12.06, 13.78, 12.12], [10.63, 11.67, 13.44], [11.97, 13.84, 14.78], [9.15, 11.31, 15.88], [10.57, 13.42, 17.13], [10.56, 10.88, 18.32], [11.98, 13.01, 19.55], [9.16, 10.45, 20.74], [10.58, 12.58, 21.97], [10.58, 10.02, 23.15], [12.0, 12.14, 24.41], [3.63, 4.39, 12.24]]}, "run_times": ["search for forms and paths on the learned potential PET-MAD, 26 runs (107 to 155 atoms): 2 to 1,910 s each on 8 vCPUs (AMD EPYC, Intel Xeon).", "search for forms and paths on the learned potential PET-MAD, 2 runs (153 to 155 atoms): 1,159 to 5,486 s each on 16 vCPUs (AMD EPYC).", "r²SCAN relaxations of forms, paths and saddles in the DFT code, 46 runs (107 to 155 atoms): 31 to 2,435 s each on 8 vCPUs (AMD EPYC, Intel Xeon).", "r²SCAN single point, with a search for lower electronic states, in the DFT code, 23 runs (153 to 155 atoms): 15 to 26 s each on one H100.", "PBEsol stresses of the perfect crystal, for its lattice, in the DFT code (1 atoms): 4 s on 16 vCPUs (AMD EPYC).", "PBEsol single point, with a search for lower electronic states, in the DFT code, 10 runs (153 to 155 atoms): 13 to 20 s each on one H100.", "RPBE stresses of the perfect crystal, for its lattice, in the DFT code (1 atoms): 4 s on 16 vCPUs (AMD EPYC).", "RPBE single point, with a search for lower electronic states, in the DFT code, 10 runs (153 to 155 atoms): 13 to 25 s each on one H100.", "r²SCAN single point, with a search for lower electronic states, in the DFT code, 2 runs (154 to 155 atoms): 111 to 139 s each on 16 vCPUs (AMD EPYC, Intel Xeon).", "PBEsol single point, with a search for lower electronic states, in the DFT code (154 atoms): 78 s on 16 vCPUs (AMD EPYC).", "RPBE single point, with a search for lower electronic states, in the DFT code (154 atoms): 84 s on 16 vCPUs (AMD EPYC).", "r²SCAN single point, with a search for lower electronic states, in the DFT code, 7 runs (107 to 108 atoms): 76 to 95 s each on 8 vCPUs (AMD EPYC).", "PBEsol single point, with a search for lower electronic states, in the DFT code, 5 runs (107 to 108 atoms): 37 to 47 s each on 8 vCPUs (AMD EPYC).", "RPBE single point, with a search for lower electronic states, in the DFT code, 5 runs (107 to 108 atoms): 39 to 50 s each on 8 vCPUs (AMD EPYC)."]}